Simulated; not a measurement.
{"formula": "FrH4I3", "space_group": "C2/m", "property": "orbital make-up of the electronic states", "method": {"name": "r²SCAN+rVV10, with Löwdin's projections of the states", "program": "our DFT code", "known_error": "In our tests on 61 crystals, our DFT code and VASP agreed within 0.05 eV on a centre and 1 point on a share nine times in ten, but another choice of orbitals often changes a share by 10 to 60% of itself, and typically moves a centre by 0.1 eV, or by 0.3 for an early metal's d and 0.7 for a metal's p."}, "notes": ["Our DFT code projects the states on free atoms' orbitals, made orthogonal by Löwdin's method, and our own script averages over energy, so counts and shares are approximate.", "A shell's centre is the mean energy of the middle 80% of its filled states, over all its element's atoms, and its marks are the means around their 10% and 90% points. Its count includes its share of the bonds, so a formally empty shell has one too.", "Energies are from the valence-band top, and states are counted down to −12 eV, or −17 for I 5p. A shell may have gaps between its marks, so its centre is a mean and needn't be a level. Weight in a distant band can pull a mark far out, and the centre too.", "The shares of the highest filled and the lowest empty state are means over any states that are degenerate with them. Those within 0.3 eV can differ, since a flatter band nearby can outweigh that state.", "The rest of the states lies in shells that aren't named, such as most elements' outer s, or in no orbital, as between the atoms. Most metals' empty p shells aren't projected on, so their neighbours' counts and shares take in part of that weight.", "These states are calculated without spin–orbit coupling, which would split I 5p.", "The remaining notes are on the crystal's structure and ground state.", "Nearly all the compounds of Fr from which the hull is built are copies of like elements' compounds, so a missing competing phase is likelier than usual.", "The gap in r²SCAN+rVV10 is typically 20 to 30% too narrow, by our tests.", "With spin–orbit coupling a gap in r²SCAN+rVV10 is usually too narrow, so it needn't be nearer the real one than the gap without."], "structure": {"cell": {"a": 16.185, "b": 5.334, "c": 6.074, "beta": 104.91}, "sites": [["Fr", "2a", 0, 0, 0], ["H", "4i", 0.1675, 0, 0.4891], ["H", "4i", 0.1922, 0, 0.4006], ["I", "2d", 0, 0.5, 0.5], ["I", "4i", 0.3427, 0, 0.124]], "relaxed_in": "r²SCAN+rVV10", "starting_structure": "a guess, made by putting other elements into another crystal's structure, with its cell estimated from like compounds, by learned potentials and a fit to DFT's volumes"}, "values": {"filled_shells": {"H 1s": {"electrons_per_atom": 1.0, "centre_eV": -4.96, "lower_mark_eV": -5.4, "upper_mark_eV": -4.7}, "I 5p": {"electrons_per_atom": 5.2, "centre_eV": -1.4, "lower_mark_eV": -3.6, "upper_mark_eV": -0.3}}, "shares_within_0.3_eV_of_the_valence_band_top_percent": {"I 5p": 98, "the rest": 2}, "shares_within_0.3_eV_of_the_conduction_band_bottom_percent": {"I 5p": 95, "the rest": 5}, "shares_of_the_highest_filled_state_percent": {"I 5p": 99, "the rest": 1}, "shares_of_the_lowest_empty_state_percent": {"I 5p": 93, "the rest": 7}}, "ground_state": {"method": "r²SCAN+rVV10", "program": "our DFT code", "energy_above_hull_meV_per_atom": 32, "magnetic_order": "none"}, "run_times": {"this_property": ["Our DFT code, r²SCAN+rVV10 single point with density of states (8 atoms, 5×5×5 k-mesh, 1,210-point k-mesh for the density of states): 30 s on 16 vCPUs (Intel Xeon)."]}}